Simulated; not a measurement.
{"material": "amorphous Si₉₄Y₆ oxynitride with 35% N", "family": "silicate, aluminate and oxynitride glasses", "design": {"Al": 0, "Mg": 0, "Sr": 0, "La": 0, "Y": 6, "Sc": 0, "Ta": 0, "Ti": 0, "nitrogen": 35}, "nominal_atomic_percent": {"Si": 35.12, "Y": 2.24, "O": 40.72, "N": 21.92}, "method": "One small cell of this glass, which a learned potential quenched from the melt. r²SCAN in the DFT code relaxed the atoms without spin, in a cell whose volume the potential had set, and HSE06 was run on the result. A gap lies between a cell's highest filled and lowest empty levels at Γ, so tail and defect states count. The formation energy is from the elements' crystals and O₂ and N₂ molecules, with no correction. The quench is many orders of magnitude faster than any real melt's, and the glass has no hydrogen or pores, so a deposited film may be denser or lighter. This composition may crystallise, unmix or lose nitrogen when it is really melted.", "check_against_measurements": "None of these values has been checked against measurements.", "atoms_in_the_cell": {"N": 18, "O": 34, "Si": 29, "Y": 2}, "shows_crystalline_order": false, "formation_energy_ev_per_atom": -2.238, "r2scan_gap_ev": 4.141, "hse06_gap_ev": 5.12, "relaxation": {"converged": true, "steps": 9, "energy_change_ev": -0.108, "largest_force_left_ev_per_angstrom": 0.024}, "structure_from_the_learned_potential": {"cubic_cell_side_angstrom": 10.234, "positions_angstrom": {"N": [[9.283, 7.842, 7.025], [3.953, 9.494, 9.253], [7.633, 7.79, 9.459], [0.709, 8.137, 5.19], [7.456, 7.668, 1.76], [5.796, 8.599, 4.173], [4.254, 9.62, 6.373], [3.451, 4.26, 0.396], [5.508, 4.378, 5.386], [7.306, 1.492, 2.302], [2.305, 0.825, 7.13], [1.16, 5.703, 6.617], [4.166, 1.791, 4.875], [2.592, 3.559, 8.036], [1.829, 8.366, 7.753], [10.144, 7.927, 0.266], [5.404, 4.207, 8.225], [2.649, 7.35, 0.787]], "O": [[1.576, 9.883, 0.28], [7.1, 4.045, 3.173], [5.2, 6.113, 3.302], [1.894, 2.963, 2.339], [1.09, 5.232, 1.546], [0.547, 4.671, 4.044], [9.484, 3.248, 2.35], [8.479, 8.644, 4.162], [9.297, 0.108, 5.878], [6.877, 6.102, 7.586], [8.009, 1.758, 7.283], [4.423, 9.526, 1.385], [3.702, 5.888, 7.598], [0.146, 2.037, 8.401], [4.343, 3.611, 3.011], [5.124, 7.169, 0.196], [2.899, 4.317, 5.102], [8.351, 4.087, 8.339], [7.441, 6.343, 4.305], [6.153, 0.596, 0.082], [4.039, 1.665, 1.407], [1.153, 8.687, 2.647], [3.12, 7.596, 4.081], [2.432, 10.127, 4.412], [0.867, 3.034, 6.127], [5.02, 6.812, 5.863], [6.961, 5.332, 0.009], [8.61, 10.026, 0.496], [8.257, 2.131, 9.939], [1.583, 5.701, 9.257], [8.406, 2.313, 4.646], [6.802, 8.651, 6.947], [4.246, 1.904, 9.251], [6.663, 0.476, 5.382]], "Si": [[1.863, 8.638, 4.074], [1.542, 2.335, 7.452], [8.087, 1.208, 5.759], [7.282, 7.775, 3.496], [6.92, 4.8, 8.701], [2.244, 5.247, 7.873], [3.138, 9.475, 7.738], [2.277, 5.66, 0.489], [3.415, 3.164, 1.75], [8.598, 8.371, 0.567], [3.986, 8.321, 0.316], [6.686, 6.907, 0.37], [6.344, 5.14, 4.057], [4.205, 3.44, 4.662], [5.092, 5.395, 6.803], [4.505, 0.617, 0.044], [4.659, 7.262, 4.345], [9.398, 8.755, 5.49], [8.776, 2.526, 8.481], [1.317, 4.454, 5.431], [3.256, 0.631, 5.642], [5.845, 9.324, 5.837], [7.561, 1.053, 0.708], [0.658, 4.022, 2.546], [1.293, 8.457, 1.043], [8.097, 2.761, 3.085], [0.85, 7.412, 6.749], [4.014, 3.491, 9.057], [7.717, 7.593, 7.774]], "Y": [[5.3, 0.661, 3.068], [0.302, 9.676, 8.865]]}}, "structure_relaxed_by_dft": {"cubic_cell_side_angstrom": 10.234, "positions_angstrom": {"N": [[9.272, 7.811, 7.003], [3.922, 9.495, 9.273], [7.639, 7.76, 9.447], [0.714, 8.162, 5.206], [7.449, 7.653, 1.751], [5.784, 8.589, 4.163], [4.257, 9.612, 6.39], [3.44, 4.252, 0.403], [5.525, 4.386, 5.386], [7.285, 1.525, 2.26], [2.326, 0.831, 7.136], [1.204, 5.724, 6.605], [4.163, 1.796, 4.889], [2.602, 3.573, 8.014], [1.789, 8.393, 7.776], [10.143, 7.938, 0.294], [5.403, 4.176, 8.233], [2.638, 7.356, 0.815]], "O": [[1.585, 9.888, 0.347], [7.137, 4.072, 3.162], [5.192, 6.102, 3.295], [1.936, 3.006, 2.406], [1.08, 5.231, 1.533], [0.54, 4.695, 4.044], [9.507, 3.248, 2.341], [8.477, 8.648, 4.137], [9.273, 0.088, 5.881], [6.832, 6.072, 7.585], [8.013, 1.814, 7.241], [4.419, 9.522, 1.399], [3.739, 5.898, 7.61], [0.158, 2.07, 8.378], [4.417, 3.554, 3.017], [5.112, 7.183, 0.183], [2.915, 4.325, 5.065], [8.356, 4.111, 8.371], [7.436, 6.348, 4.311], [6.125, 0.598, 0.056], [4.012, 1.654, 1.404], [1.135, 8.693, 2.672], [3.111, 7.578, 4.079], [2.482, 10.116, 4.412], [0.899, 3.035, 6.09], [5.022, 6.812, 5.852], [6.921, 5.32, 0.025], [8.572, 10.001, 0.484], [8.26, 2.094, 9.895], [1.614, 5.716, 9.25], [8.394, 2.289, 4.616], [6.807, 8.612, 6.923], [4.212, 1.899, 9.242], [6.654, 0.461, 5.392]], "Si": [[1.875, 8.643, 4.082], [1.56, 2.343, 7.427], [8.081, 1.195, 5.748], [7.281, 7.77, 3.492], [6.899, 4.771, 8.726], [2.274, 5.263, 7.863], [3.125, 9.473, 7.75], [2.274, 5.664, 0.492], [3.436, 3.166, 1.76], [8.59, 8.35, 0.565], [3.969, 8.326, 0.339], [6.666, 6.902, 0.363], [6.347, 5.142, 4.054], [4.226, 3.441, 4.672], [5.135, 5.415, 6.821], [4.482, 0.621, 0.038], [4.651, 7.248, 4.339], [9.39, 8.744, 5.474], [8.789, 2.549, 8.453], [1.338, 4.473, 5.416], [3.272, 0.631, 5.657], [5.839, 9.3, 5.832], [7.538, 1.038, 0.673], [0.677, 4.034, 2.557], [1.286, 8.452, 1.079], [8.108, 2.764, 3.062], [0.832, 7.425, 6.759], [4.006, 3.483, 9.058], [7.721, 7.565, 7.763]], "Y": [[5.261, 0.682, 3.076], [0.303, 9.719, 8.972]]}}, "run_times": ["a learned potential's quench at 7 K/ps in LAMMPS, 4 melts to a run, 4 runs (396 to 399 atoms): 4,353 to 4,503 s each on 4 vCPUs (AMD EPYC).", "a learned potential's quench of 6 small cells in LAMMPS (83 atoms): 278 s on 4 vCPUs (AMD EPYC).", "r²SCAN relaxation, 6 runs (78 to 83 atoms): 14 to 108 s each on 16 vCPUs (AMD EPYC, Intel Xeon).", "r²SCAN single point, 6 runs (78 to 83 atoms): 6 to 10 s each on 16 vCPUs (AMD EPYC, Intel Xeon).", "HSE06 single point, 6 runs (78 to 83 atoms): 11 to 33 s each on 16 vCPUs (AMD EPYC, Intel Xeon)."]}